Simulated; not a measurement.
{"series": "Selective deposition: Mo(NtBu)₂(NMe₂)₂ [bis(tert-butylimido)bis(dimethylamido)molybdenum] on a layer of Hacac [acetylacetone (enol)] on each surface", "what_changes": "the surface", "about": "These values are gathered from the members' own records, and the series may have further members that aren't given here. A pair of members is compared in the methods that have both. The methods disagree on it if two put it in opposite orders, each by more than any stated margin, and it's otherwise too close to tell if one is within that margin. Signs are counted likewise. A percentage is null where the mean size is within the margin. Agreement between methods doesn't show that they're right.", "quantities": [{"quantity": "the whole precursor's adsorption energy on the full layer, in eV", "methods_and_checks": ["Plane-wave PAW DFT on slabs in the DFT code. Learned potentials proposed the structures, r²SCAN+rVV10 converged them, and any other method is a single point on those. Energies have no zero-point terms. Each member has the fastest of its searched reactions, by transition-state theory at 250 °C and 10 Pa, so the sort can change along the series. A product can fall back until its by-product leaves, or until a further step uses it up, which is assumed to take a second. An H atom that splits off an arriving molecule on a metal is assumed not to return. The layer is one packing in a small periodic cell, on an ideal slab, and a missing molecule repeats in every cell. A real layer has a range of gaps, and boundaries and dirt, and can spread aside to make room. A co-reactant can also change it, as by hydrolysing a silane's remaining ligands. So these numbers don't say whether a real film grows. No barrier in a layer has been checked against a measurement. Forty cases on layers were searched again, from another seed and with twice the effort. In r²SCAN+rVV10, 76 bound states moved by 0.06 eV on average (5% of the binding), and three were lower by 0.2 to 0.9 eV. 126 reactions' tops moved by 0.15 eV (13% of their mean distance from the gas's level): 12 were lower by 0.2 to 1.3 eV, and 14 higher by 0.2 to 1.0. So the fastest rate at 250 °C moved over a hundredfold on 17 of 75 faces. Both searches share their potentials and their rules for sites, and can miss the same path. These are calculated steps on ideal slabs, and no forecast of whether or where a film grows, even where the methods agree. A rule that we built on such steps called 22 of 50 published cases of selective deposition rightly (44%), where always saying “no selectivity” gets 25."], "members": [{"member": "amorphous Al₂O₃ with 7.2 OH per nm²", "r²SCAN+rVV10": -0.79, "rev-vdW-DF2": -0.76, "optB88-vdW": -1.18, "HSE06-D3(BJ)": -0.84, "ωB97M-V": -0.91}, {"member": "amorphous Si₃N₄ with 4.3 NH₂ and 4.3 NH per nm²", "r²SCAN+rVV10": -0.86, "rev-vdW-DF2": -0.78, "optB88-vdW": -1.19, "HSE06-D3(BJ)": -0.89, "ωB97M-V": -0.98}, {"member": "bare Mo(110)", "r²SCAN+rVV10": -0.79, "rev-vdW-DF2": -0.64, "optB88-vdW": -0.99}, {"member": "bare TiN(100)", "r²SCAN+rVV10": -0.81, "rev-vdW-DF2": -0.68, "optB88-vdW": -1.05}, {"member": "bare W(110)", "r²SCAN+rVV10": -0.9, "rev-vdW-DF2": -0.73, "optB88-vdW": -1.08}], "agreement": {"margin": 0.1, "all methods": {"on_each_member's_sign": {"agree": 5, "disagree": 0}, "on_each_pair's_order": {"agree": 0, "disagree": 0, "too_close_to_tell": 10}}, "rev-vdW-DF2 against r²SCAN+rVV10": {"on_each_member's_sign": {"agree": 5, "disagree": 0}, "on_each_pair's_order": {"agree": 0, "disagree": 0, "too_close_to_tell": 10}, "mean_difference": 0.112, "mean_absolute_difference_as_percent_of_the_mean_size": 13.5, "mean_absolute_difference_in_changes_between_members_as_percent_of_their_mean_size": null}, "optB88-vdW against r²SCAN+rVV10": {"on_each_member's_sign": {"agree": 5, "disagree": 0}, "on_each_pair's_order": {"agree": 0, "disagree": 0, "too_close_to_tell": 10}, "mean_difference": -0.268, "mean_absolute_difference_as_percent_of_the_mean_size": 32.3, "mean_absolute_difference_in_changes_between_members_as_percent_of_their_mean_size": null}, "HSE06-D3(BJ) against r²SCAN+rVV10": {"on_each_member's_sign": {"agree": 2, "disagree": 0}, "on_each_pair's_order": {"agree": 0, "disagree": 0, "too_close_to_tell": 1}, "mean_difference": -0.04, "mean_absolute_difference_as_percent_of_the_mean_size": 4.8, "mean_absolute_difference_in_changes_between_members_as_percent_of_their_mean_size": null}, "ωB97M-V against r²SCAN+rVV10": {"on_each_member's_sign": {"agree": 2, "disagree": 0}, "on_each_pair's_order": {"agree": 0, "disagree": 0, "too_close_to_tell": 1}, "mean_absolute_difference_as_percent_of_the_mean_size": 14.5, "mean_absolute_difference_in_changes_between_members_as_percent_of_their_mean_size": null}}}, {"quantity": "the energy of the fastest reaction's top on the full layer, from the reactants, in eV", "methods_and_checks": ["Plane-wave PAW DFT on slabs in the DFT code. Learned potentials proposed the structures, r²SCAN+rVV10 converged them, and any other method is a single point on those. Energies have no zero-point terms. Each member has the fastest of its searched reactions, by transition-state theory at 250 °C and 10 Pa, so the sort can change along the series. A product can fall back until its by-product leaves, or until a further step uses it up, which is assumed to take a second. An H atom that splits off an arriving molecule on a metal is assumed not to return. The layer is one packing in a small periodic cell, on an ideal slab, and a missing molecule repeats in every cell. A real layer has a range of gaps, and boundaries and dirt, and can spread aside to make room. A co-reactant can also change it, as by hydrolysing a silane's remaining ligands. So these numbers don't say whether a real film grows. No barrier in a layer has been checked against a measurement. Forty cases on layers were searched again, from another seed and with twice the effort. In r²SCAN+rVV10, 76 bound states moved by 0.06 eV on average (5% of the binding), and three were lower by 0.2 to 0.9 eV. 126 reactions' tops moved by 0.15 eV (13% of their mean distance from the gas's level): 12 were lower by 0.2 to 1.3 eV, and 14 higher by 0.2 to 1.0. So the fastest rate at 250 °C moved over a hundredfold on 17 of 75 faces. Both searches share their potentials and their rules for sites, and can miss the same path. These are calculated steps on ideal slabs, and no forecast of whether or where a film grows, even where the methods agree. A rule that we built on such steps called 22 of 50 published cases of selective deposition rightly (44%), where always saying “no selectivity” gets 25."], "members": [{"member": "amorphous Al₂O₃ with 7.2 OH per nm²", "note": "O–H* + Mo(NtBu)₂(NMe₂)₂ → O–Mo(NtBu)₂(NMe₂)* + HNMe₂. Somewhere on its path inhibitors have moved across the face, with no barrier calculated for that. Somewhere on its path other bonds changed too, or an inhibitor was pushed up.", "r²SCAN+rVV10": 0.82, "rev-vdW-DF2": 0.92, "optB88-vdW": 0.37, "HSE06-D3(BJ)": 1.06, "ωB97M-V": 0.66}, {"member": "amorphous Si₃N₄ with 4.3 NH₂ and 4.3 NH per nm²", "note": "[C₅H₇O₂]* + Mo(NtBu)₂(NMe₂)₂ → NMe₂* + [C₅H₇O₂]Mo(NtBu)₂(NMe₂), where the inhibitor's group is in square brackets. Its top is a constrained structure, and no saddle.", "r²SCAN+rVV10": 4.7, "rev-vdW-DF2": 4.92, "optB88-vdW": 4.48, "HSE06-D3(BJ)": 5.03, "ωB97M-V": 4.5}, {"member": "bare Mo(110)", "note": "[C₅H₇O₂]* + Mo(NtBu)₂(NMe₂)₂ → NMe₂* + [C₅H₇O₂]Mo(NtBu)₂(NMe₂)*, where the inhibitor's group is in square brackets. Its top is a constrained structure, and no saddle.", "r²SCAN+rVV10": 3.65, "rev-vdW-DF2": 4.02, "optB88-vdW": 3.66}, {"member": "bare TiN(100)", "note": "Mo(NtBu)₂(NMe₂)₂ → Mo(NtBu)₂(NMe₂)* + NMe₂*. Its top is a constrained structure, and no saddle.", "r²SCAN+rVV10": 3.28, "rev-vdW-DF2": 3.7, "optB88-vdW": 3.25}, {"member": "bare W(110)", "note": "[C₅H₇O₂]* + Mo(NtBu)₂(NMe₂)₂ → NMe₂* + [C₅H₇O₂]Mo(NtBu)₂(NMe₂)*, where the inhibitor's group is in square brackets.", "r²SCAN+rVV10": 3.06, "rev-vdW-DF2": 3.27, "optB88-vdW": 2.85}], "agreement": {"margin": 0.1, "all methods": {"on_each_member's_sign": {"agree": 5, "disagree": 0}, "on_each_pair's_order": {"agree": 10, "disagree": 0}}, "rev-vdW-DF2 against r²SCAN+rVV10": {"on_each_member's_sign": {"agree": 5, "disagree": 0}, "on_each_pair's_order": {"agree": 10, "disagree": 0}, "mean_difference": 0.264, "mean_absolute_difference_as_percent_of_the_mean_size": 8.5, "mean_absolute_difference_in_changes_between_members_as_percent_of_their_mean_size": 9.6}, "optB88-vdW against r²SCAN+rVV10": {"on_each_member's_sign": {"agree": 5, "disagree": 0}, "on_each_pair's_order": {"agree": 10, "disagree": 0}, "mean_difference": -0.18, "mean_absolute_difference_as_percent_of_the_mean_size": 5.9, "mean_absolute_difference_in_changes_between_members_as_percent_of_their_mean_size": 13.3}, "HSE06-D3(BJ) against r²SCAN+rVV10": {"on_each_member's_sign": {"agree": 2, "disagree": 0}, "on_each_pair's_order": {"agree": 1, "disagree": 0}, "mean_difference": 0.285, "mean_absolute_difference_as_percent_of_the_mean_size": 10.3, "mean_absolute_difference_in_changes_between_members_as_percent_of_their_mean_size": 2.3}, "ωB97M-V against r²SCAN+rVV10": {"on_each_member's_sign": {"agree": 2, "disagree": 0}, "on_each_pair's_order": {"agree": 1, "disagree": 0}, "mean_difference": -0.18, "mean_absolute_difference_as_percent_of_the_mean_size": 6.5, "mean_absolute_difference_in_changes_between_members_as_percent_of_their_mean_size": 1.0}}}, {"quantity": "the whole precursor's adsorption energy on the layer with one molecule missing, in eV", "methods_and_checks": ["Plane-wave PAW DFT on slabs in the DFT code. Learned potentials proposed the structures, r²SCAN+rVV10 converged them, and any other method is a single point on those. Energies have no zero-point terms. Each member has the fastest of its searched reactions, by transition-state theory at 250 °C and 10 Pa, so the sort can change along the series. A product can fall back until its by-product leaves, or until a further step uses it up, which is assumed to take a second. An H atom that splits off an arriving molecule on a metal is assumed not to return. The layer is one packing in a small periodic cell, on an ideal slab, and a missing molecule repeats in every cell. A real layer has a range of gaps, and boundaries and dirt, and can spread aside to make room. A co-reactant can also change it, as by hydrolysing a silane's remaining ligands. So these numbers don't say whether a real film grows. No barrier in a layer has been checked against a measurement. Forty cases on layers were searched again, from another seed and with twice the effort. In r²SCAN+rVV10, 76 bound states moved by 0.06 eV on average (5% of the binding), and three were lower by 0.2 to 0.9 eV. 126 reactions' tops moved by 0.15 eV (13% of their mean distance from the gas's level): 12 were lower by 0.2 to 1.3 eV, and 14 higher by 0.2 to 1.0. So the fastest rate at 250 °C moved over a hundredfold on 17 of 75 faces. Both searches share their potentials and their rules for sites, and can miss the same path. These are calculated steps on ideal slabs, and no forecast of whether or where a film grows, even where the methods agree. A rule that we built on such steps called 22 of 50 published cases of selective deposition rightly (44%), where always saying “no selectivity” gets 25."], "members": [{"member": "amorphous Al₂O₃ with 7.2 OH per nm²", "r²SCAN+rVV10": -1.08, "rev-vdW-DF2": -0.92, "optB88-vdW": -1.47, "HSE06-D3(BJ)": -1.1, "ωB97M-V": -1.25}, {"member": "amorphous Si₃N₄ with 4.3 NH₂ and 4.3 NH per nm²", "r²SCAN+rVV10": -0.89, "rev-vdW-DF2": -0.79, "optB88-vdW": -1.22, "HSE06-D3(BJ)": -0.89, "ωB97M-V": -1.0}, {"member": "bare Mo(110)", "r²SCAN+rVV10": -0.96, "rev-vdW-DF2": -0.78, "optB88-vdW": -1.14}, {"member": "bare TiN(100)", "r²SCAN+rVV10": -0.84, "rev-vdW-DF2": -0.56, "optB88-vdW": -1.0}, {"member": "bare W(110)", "r²SCAN+rVV10": -0.87, "rev-vdW-DF2": -0.19, "optB88-vdW": -0.34}], "agreement": {"margin": 0.1, "all methods": {"on_each_member's_sign": {"agree": 5, "disagree": 0}, "on_each_pair's_order": {"agree": 5, "disagree": 0, "too_close_to_tell": 5}}, "rev-vdW-DF2 against r²SCAN+rVV10": {"on_each_member's_sign": {"agree": 5, "disagree": 0}, "on_each_pair's_order": {"agree": 5, "disagree": 0, "too_close_to_tell": 5}, "mean_difference": 0.28, "mean_absolute_difference_as_percent_of_the_mean_size": 30.2, "mean_absolute_difference_in_changes_between_members_as_percent_of_their_mean_size": 224.6}, "optB88-vdW against r²SCAN+rVV10": {"on_each_member's_sign": {"agree": 5, "disagree": 0}, "on_each_pair's_order": {"agree": 5, "disagree": 0, "too_close_to_tell": 5}, "mean_difference": -0.106, "mean_absolute_difference_as_percent_of_the_mean_size": 34.3, "mean_absolute_difference_in_changes_between_members_as_percent_of_their_mean_size": 352.6}, "HSE06-D3(BJ) against r²SCAN+rVV10": {"on_each_member's_sign": {"agree": 2, "disagree": 0}, "on_each_pair's_order": {"agree": 1, "disagree": 0}, "mean_difference": -0.01, "mean_absolute_difference_as_percent_of_the_mean_size": 1.0, "mean_absolute_difference_in_changes_between_members_as_percent_of_their_mean_size": 10.5}, "ωB97M-V against r²SCAN+rVV10": {"on_each_member's_sign": {"agree": 2, "disagree": 0}, "on_each_pair's_order": {"agree": 1, "disagree": 0}, "mean_difference": -0.14, "mean_absolute_difference_as_percent_of_the_mean_size": 14.2, "mean_absolute_difference_in_changes_between_members_as_percent_of_their_mean_size": 31.6}}}, {"quantity": "the energy of the fastest reaction's top on the layer with one molecule missing, from the reactants, in eV", "methods_and_checks": ["Plane-wave PAW DFT on slabs in the DFT code. Learned potentials proposed the structures, r²SCAN+rVV10 converged them, and any other method is a single point on those. Energies have no zero-point terms. Each member has the fastest of its searched reactions, by transition-state theory at 250 °C and 10 Pa, so the sort can change along the series. A product can fall back until its by-product leaves, or until a further step uses it up, which is assumed to take a second. An H atom that splits off an arriving molecule on a metal is assumed not to return. The layer is one packing in a small periodic cell, on an ideal slab, and a missing molecule repeats in every cell. A real layer has a range of gaps, and boundaries and dirt, and can spread aside to make room. A co-reactant can also change it, as by hydrolysing a silane's remaining ligands. So these numbers don't say whether a real film grows. No barrier in a layer has been checked against a measurement. Forty cases on layers were searched again, from another seed and with twice the effort. In r²SCAN+rVV10, 76 bound states moved by 0.06 eV on average (5% of the binding), and three were lower by 0.2 to 0.9 eV. 126 reactions' tops moved by 0.15 eV (13% of their mean distance from the gas's level): 12 were lower by 0.2 to 1.3 eV, and 14 higher by 0.2 to 1.0. So the fastest rate at 250 °C moved over a hundredfold on 17 of 75 faces. Both searches share their potentials and their rules for sites, and can miss the same path. These are calculated steps on ideal slabs, and no forecast of whether or where a film grows, even where the methods agree. A rule that we built on such steps called 22 of 50 published cases of selective deposition rightly (44%), where always saying “no selectivity” gets 25."], "members": [{"member": "amorphous Al₂O₃ with 7.2 OH per nm²", "note": "O–H* + Mo(NtBu)₂(NMe₂)₂ → O–Mo(NtBu)₂(NMe₂)* + HNMe₂. Somewhere on its path other bonds changed too, or an inhibitor was pushed up. ", "r²SCAN+rVV10": 0.85, "rev-vdW-DF2": 1.13, "optB88-vdW": 0.53, "HSE06-D3(BJ)": 1.04, "ωB97M-V": 0.77}, {"member": "amorphous Si₃N₄ with 4.3 NH₂ and 4.3 NH per nm²", "note": "N–H* + Mo(NtBu)₂(NMe₂)₂ → N–Mo(NtBu)₂(NMe₂)* + HNMe₂. Its top is a constrained structure, and no saddle.", "r²SCAN+rVV10": 2.36, "rev-vdW-DF2": 2.65, "optB88-vdW": 2.14, "HSE06-D3(BJ)": 2.6, "ωB97M-V": 2.29}, {"member": "bare Mo(110)", "note": "Mo(NtBu)₂(NMe₂)₂ → Mo(NtBu)₂(NMe₂)* + NMe₂*. Its product has a MoC₁₀H₂₄N₃ with no bond to the face or the layer. Whether that would stay wasn't calculated.", "r²SCAN+rVV10": 0.82, "rev-vdW-DF2": 1.11, "optB88-vdW": 0.78}, {"member": "bare TiN(100)", "note": "Mo(NtBu)₂(NMe₂)₂ → Mo(NtBu)₂(NMe₂)* + NMe₂*. Its product has a MoC₁₀H₂₄N₃ with no bond to the face or the layer. Whether that would stay wasn't calculated.", "r²SCAN+rVV10": 1.62, "rev-vdW-DF2": 1.95, "optB88-vdW": 1.44}, {"member": "bare W(110)", "note": "Mo(NtBu)₂(NMe₂)₂ → Mo(NtBu)₂(NMe₂)* + NMe₂*. Its product has a MoC₁₀H₂₄N₃ with no bond to the face or the layer. Whether that would stay wasn't calculated. The single point of the reaction's top lies 0.23 eV below the run that made its structure, so the two are probably in different electronic states.", "rev-vdW-DF2": 0.49, "optB88-vdW": 0.24}]}]}